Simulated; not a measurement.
{"material": "amorphous As₃₈S₆₂", "family": "chalcogenide glasses", "design": {"Ge": 0, "As": 38, "Sb": 0, "Si": 0, "Ga": 0, "chalcogens": {"S": 100}}, "nominal_atomic_percent": {"As": 38, "S": 62.0}, "method": "One small cell of this glass, which a learned potential quenched from the melt. r²SCAN-D3 in the DFT code relaxed the atoms without spin, in a cell whose volume the potential had set, and HSE06 was run on the result. A gap lies between a cell's highest filled and lowest empty levels at Γ. The gap without tail states leaves about four orbitals per hundred atoms out of each band. The formation energy is from the elements' crystals, with no correction. The quench is many orders of magnitude faster than any real melt's, and the glass has no hydrogen or pores, so a deposited film may be denser or lighter. This composition may crystallise or unmix when it is really melted. In tests r²SCAN-D3 lowered the potential's resting cells by 20 to 75 meV/atom, so the potential's structures are approximate.", "check_against_measurements": "None of these values has been checked against measurements.", "atoms_in_the_cell": {"As": 30, "S": 49}, "shows_crystalline_order": false, "formation_energy_ev_per_atom": -0.079, "r2scan_gap_ev": 1.712, "r2scan_gap_without_tail_states_ev": 2.286, "hse06_gap_ev": 2.272, "hse06_gap_without_tail_states_ev": 2.902, "relaxation": {"converged": true, "steps": 18, "energy_change_ev": -1.727, "largest_force_left_ev_per_angstrom": 0.059}, "structure_from_the_learned_potential": {"cubic_cell_side_angstrom": 12.93, "positions_angstrom": {"As": [[9.254, 12.124, 2.603], [7.028, 2.987, 5.235], [3.877, 10.772, 11.24], [0.506, 10.627, 10.264], [10.752, 2.369, 9.611], [6.62, 10.75, 0.879], [6.976, 11.978, 10.443], [0.606, 6.053, 1.327], [1.999, 3.446, 7.931], [11.009, 1.816, 4.185], [4.28, 4.393, 5.446], [10.71, 7.001, 12.489], [1.921, 12.726, 7.594], [5.067, 1.971, 1.024], [0.497, 6.8, 4.838], [9.141, 9.156, 9.629], [4.045, 7.404, 2.395], [4.133, 6.455, 8.7], [4.364, 7.515, 11.902], [12.05, 0.285, 12.041], [2.23, 3.118, 0.204], [8.429, 4.226, 11.545], [11.764, 1.059, 6.495], [7.731, 7.602, 8.188], [8.37, 0.938, 7.731], [8.989, 8.643, 2.242], [8.31, 2.688, 1.902], [3.548, 10.23, 4.451], [11.094, 8.183, 6.96], [7.91, 10.677, 6.52]], "S": [[12.883, 12.092, 8.566], [4.147, 2.621, 12.006], [2.626, 9.096, 6.249], [2.563, 9.933, 9.59], [12.621, 1.176, 1.142], [0.109, 4.237, 2.639], [9.961, 3.87, 4.742], [6.992, 11.792, 2.847], [2.622, 7.136, 5.697], [7.501, 3.008, 7.437], [9.345, 4.515, 2.899], [11.029, 8.004, 9.221], [1.631, 4.472, 9.938], [6.374, 5.177, 5.206], [12.153, 5.249, 12.688], [8.684, 9.887, 0.366], [12.336, 6.291, 6.741], [1.996, 6.443, 9.521], [1.124, 4.657, 4.373], [6.945, 12.645, 12.605], [8.666, 6.081, 12.878], [12.13, 12.766, 2.568], [1.129, 12.144, 11.818], [5.233, 5.876, 10.587], [9.221, 0.473, 4.513], [4.241, 4.239, 7.895], [3.154, 2.432, 2.163], [6.402, 9.29, 7.473], [2.64, 5.345, 0.479], [9.056, 7.313, 6.379], [11.758, 3.021, 7.64], [1.823, 9.706, 3.02], [1.007, 0.975, 5.884], [12.577, 2.197, 10.952], [9.498, 10.877, 8.174], [4.807, 12.381, 9.949], [7.784, 1.097, 9.918], [5.66, 7.226, 0.821], [9.482, 2.722, 12.881], [6.381, 3.809, 1.458], [2.569, 1.525, 8.937], [2.8, 9.016, 1.352], [11.005, 7.744, 1.681], [5.179, 8.805, 3.781], [4.868, 2.234, 5.224], [9.984, 10.21, 3.572], [10.119, 4.509, 10.054], [6.687, 12.536, 6.964], [5.577, 9.235, 11.01]]}}, "structure_relaxed_by_dft": {"cubic_cell_side_angstrom": 12.93, "positions_angstrom": {"As": [[9.775, 12.05, 2.561], [6.983, 2.666, 5.226], [3.951, 10.636, 11.262], [0.429, 10.59, 10.327], [10.822, 2.41, 9.655], [6.435, 11.022, 1.205], [6.957, 12.162, 10.673], [0.569, 6.246, 1.013], [1.992, 3.333, 8.105], [11.158, 1.884, 4.351], [4.344, 4.39, 5.613], [10.549, 6.936, 12.13], [1.926, 12.678, 7.64], [4.851, 1.703, 1.503], [0.725, 7.319, 4.795], [9.141, 9.086, 9.402], [4.071, 7.374, 2.449], [4.259, 6.399, 8.835], [4.411, 7.395, 12.036], [11.98, 0.161, 11.961], [2.035, 3.022, 0.693], [8.28, 4.088, 11.62], [11.765, 1.286, 6.7], [7.626, 7.711, 7.886], [8.253, 0.9, 7.907], [9.0, 8.68, 1.947], [8.328, 2.406, 1.81], [4.082, 10.38, 4.456], [11.042, 8.358, 6.651], [7.864, 10.772, 6.353]], "S": [[12.915, 11.86, 8.463], [3.778, 2.118, 12.478], [2.887, 9.521, 6.258], [2.439, 9.687, 9.836], [12.222, 0.884, 1.168], [12.866, 4.823, 2.716], [9.752, 3.684, 4.619], [6.892, 12.034, 3.043], [2.711, 7.524, 5.95], [7.75, 3.037, 7.315], [9.515, 4.212, 2.648], [11.018, 7.982, 8.868], [1.777, 4.397, 10.057], [6.439, 4.902, 5.029], [12.158, 5.344, 12.385], [8.499, 10.212, 0.393], [12.238, 6.472, 6.319], [1.997, 6.294, 9.386], [1.435, 5.294, 4.032], [6.684, 12.922, 12.778], [8.618, 5.969, 12.875], [12.092, 12.049, 2.192], [1.109, 12.129, 11.825], [5.203, 5.685, 10.772], [9.794, 0.119, 4.662], [4.473, 4.295, 8.006], [3.102, 2.702, 2.644], [6.336, 9.486, 7.388], [2.485, 5.261, 0.357], [8.966, 7.471, 6.114], [11.98, 3.255, 7.864], [2.264, 9.978, 3.078], [0.946, 0.912, 5.961], [12.51, 2.207, 11.147], [9.414, 10.908, 8.087], [4.842, 12.094, 9.823], [7.252, 1.33, 9.902], [5.728, 7.097, 0.915], [9.449, 2.544, 12.778], [6.37, 3.461, 1.424], [2.478, 1.445, 9.118], [3.048, 9.15, 1.404], [11.039, 8.181, 1.038], [5.39, 8.706, 3.808], [4.715, 2.188, 5.592], [9.936, 10.017, 3.546], [9.922, 4.456, 10.039], [6.654, 12.712, 6.746], [5.525, 9.025, 10.904]]}}, "run_times": ["a learned potential's quench at 0.5 K/ps in LAMMPS, 4 melts to a run, 4 runs (400 atoms): 4,332 to 5,053 s each on 4 vCPUs (AMD EPYC, Intel Xeon).", "a learned potential's quench of 6 small cells in LAMMPS (79 atoms): 209 s on 4 vCPUs (Intel Xeon).", "r²SCAN-D3 relaxation, 6 runs (79 atoms): 98 to 301 s each on 16 vCPUs (AMD EPYC, Intel Xeon).", "r²SCAN-D3 single point, 6 runs (79 atoms): 7 to 14 s each on 16 vCPUs (AMD EPYC).", "HSE06 single point, 6 runs (79 atoms): 19 to 25 s each on 16 vCPUs (AMD EPYC)."]}